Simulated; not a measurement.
{"formula": "La4Zr3O12", "space_group": "P1", "property": "Bader charges", "method": {"name": "r²SCAN, with Bader's analysis of the density", "program": "our DFT code", "known_error": "In our tests on over 100 crystals, our DFT code's and VASP's mean charges of an element differed by 0.01 e in the median, and by about 0.3 e at most, in perchlorates, where our DFT code's match a calculation with all the electrons."}, "notes": ["A Bader charge is not an oxidation state: in a salt it's usually smaller, and in an alloy it also counts how the atoms share the space.", "Our own script averages the atoms' charges, and gives any maximum of the density on a bond between two like atoms of a non-metal or metalloid to those atoms.", "The remaining notes are on the crystal's structure and ground state.", "The gap in r²SCAN is typically 20 to 30% too narrow, by our tests."], "values": {"mean_charges_e": {"La": 2.13, "Zr": 2.66, "O": -1.37}, "mean_basin_volumes_Å3": {"La": 18.5, "Zr": 10.6, "O": 14.5}}, "structure": {"cell": {"a": 6.622, "b": 6.635, "c": 6.638, "alpha": 98.03, "beta": 98.81, "gamma": 100.44}, "sites": [["La", "1a", 0, 0, 0], ["La", "1a", 0.0981, 0.2662, 0.5671], ["La", "1a", 0.4024, 0.788, 0.7201], ["La", "1a", 0.5629, 0.0938, 0.2636], ["Zr", "1a", 0.3245, 0.5352, 0.1561], ["Zr", "1a", 0.7177, 0.4068, 0.8758], ["Zr", "1a", 0.8445, 0.7008, 0.4631], ["O", "1a", 0.023, 0.3791, 0.9584], ["O", "1a", 0.1016, 0.9446, 0.6737], ["O", "1a", 0.1052, 0.5824, 0.4159], ["O", "1a", 0.275, 0.2513, 0.2676], ["O", "1a", 0.2855, 0.81, 0.0546], ["O", "1a", 0.3974, 0.4544, 0.8392], ["O", "1a", 0.5244, 0.7588, 0.4076], ["O", "1a", 0.6384, 0.0971, 0.9184], ["O", "1a", 0.663, 0.4872, 0.1846], ["O", "1a", 0.7522, 0.3183, 0.5696], ["O", "1a", 0.7701, 0.6994, 0.7692], ["O", "1a", 0.8801, 0.9529, 0.3097]], "relaxed_in": "r²SCAN", "starting_structure": "a guess, made by putting other elements into another crystal's structure, and relaxing or resizing it with learned potentials"}, "ground_state": {"method": "r²SCAN", "program": "our DFT code", "energy_above_hull_meV_per_atom": 65, "magnetic_order": "none"}, "notes_on_the_results": {"notes": ["The remaining notes are on the crystal's structure and ground state.", "Another structure of this formula, one built by analogy with a form of Y₄Zr₃O₁₂, in space group P-1, lies 24 meV per atom below the crystal."]}, "run_times": {"this_property": ["Our DFT code, r²SCAN single point with Bader charges (19 atoms, 168 k-points): 24 s on 16 vCPUs (AMD EPYC)."]}}